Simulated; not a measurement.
{"material": "I-42m Zr₃GeO₈(001) on Pbca HfO₂(001)", "family": "junctions of semiconductors and insulators", "design": {"substrate": "HfO2 Pbca", "film": "Zr3GeO8", "fit": 1}, "method": "One abrupt interface between two stoichiometric slabs in vacuum, at 0 K, with the film strained to the substrate. Indices are on the axes of each space group's standard setting. Each crystal was relaxed beforehand in r²SCAN+rVV10 in VASP. The learned potential PET-MAD ranked its faces and endings, and with D3 chose the arrangement, and but for magnetic metals and some other magnets set the film's thinning and inner displacements and each slab's far face, which DFT holds as they are. r²SCAN+rVV10 in our DFT code (PAW, 480 eV, dipole correction) relaxed up to 6 Å on each side of the interface, and the same atoms of each slab alone, for up to three pairs of endings. The values are those of the pair with the highest work of separation less the cost of its two cuts, which is the potential's less what the bare slabs gain in DFT. Band edges are those of the unstrained bulk crystals in HSE06, plus any spin–orbit shift from r²SCAN in VASP, lined up by the atoms' potentials in each slab's middle, and followed to the interface along any field there.", "check_against_measurements": {"summary": "The valence offsets were compared with published measurements on 103 pairs, whatever face was measured, and the conduction offsets on 40, many of them derived from measured gaps. They were 0.91 and 0.93 eV off (root mean square). Half of the valence offsets were within 0.38 eV, but 19 missed by over 1 eV, and the worst by 3.9 eV. Sorted afterwards, those with a face that is said to be made neutral by a partly filled plane, or with a warning of a field, did no better than predicting no change, and those with a gap of over 6 eV were about 1.2 eV off. The work and the dipole are unchecked. About a fifth of the library was added after this comparison: most of its magnets, ordered alloys and semimetals, every crystal of over 24 atoms, and those with Pr, Nd or a noble gas.", "properties": {"valence offset": {"bar": "missed, with a mean error in a change of 0.92 eV, against a bar of 0.35 and 1.76 for predicting no change", "least_change_taken_as_resolved": "0.95 eV"}, "conduction offset": {"bar": "missed, with a mean error in a change of 0.70 eV, against a bar of 0.35 and 1.42 for predicting no change", "least_change_taken_as_resolved": "0.95 eV"}}}, "known_limit": "Our DFT code often warns that a k-mesh, which is shifted off Γ, lacks the crystal's symmetry. For 107 bulk crystals with that warning, the HSE06 gaps were within 0.1 eV of VASP's. Its effect on the slabs is untested.", "warnings": ["Nothing tests how far the two crystals would react in time, or whether this interface could be grown. Other faces, endings or oxygen contents can give very different values."], "caution": "Some of these results are doubtful; see the notes after them.", "substrate": {"formula": "HfO2", "space_group": "Pbca", "lattice_lengths_A": [5.037, 9.968, 5.214], "face": "(001)", "cells_in_the_ending": 1, "outer_planes_before_relaxing": "O₂, O₂ at 0.6 Å, Hf₂ at 1.1 Å, Hf₂ at 1.4 Å (the cut goes through a plane of O₄, and leaves it partly filled, with O₂)", "on_the_relaxed_bare_face": "each element's outermost atom lies at a depth of 0.0 Å for O and 1.0 Å for Hf", "hse06_gap_eV": 6.01, "r2scan_rvv10_gap_without_spin_orbit_coupling_eV": 4.88, "spin_orbit_coupling_included": true, "bare_ionisation_energy_eV": 9.21, "bare_electron_affinity_eV": 3.2}, "film": {"formula": "Zr3GeO8", "space_group": "I-42m", "lattice_lengths_A": [5.009, 5.009, 10.454], "face": "(001)", "cells_in_the_ending": 1, "outer_planes_before_relaxing": "O₂, ZrGe at 0.9 Å, O₂ at 1.9 Å, O₂ at 2.6 Å", "on_the_relaxed_bare_face": "each element's outermost atom lies at a depth of 0.0 Å for O, 0.7 Å for Ge and 0.9 Å for Zr", "note": "The lattice lengths are the unstrained crystal's, and the bare levels the strained film's.", "hse06_gap_eV": 5.72, "r2scan_rvv10_gap_without_spin_orbit_coupling_eV": 4.58, "spin_orbit_coupling_included": true, "bare_ionisation_energy_eV": 8.65, "bare_electron_affinity_eV": 2.93}, "fit": "2 cells of Zr₃GeO₈(001) on 1 of HfO₂(001), with [010] along [100], in 50.2 Å² and 180 atoms; the film is strained by +0.6% and −0.5% in the plane and +0.1% along its normal", "values": {"valence_offset_eV": -0.06, "conduction_offset_eV": -0.35, "work_of_separation_J_per_m2": 3.33, "shortest_distance_across_A": 2.11, "interface_dipole_eV": -0.62, "alignment": "between types I and II, as the two valence edges are nearly level"}, "standard_errors": {"valence_offset_eV": 0.08, "conduction_offset_eV": 0.08, "interface_dipole_eV": 0.01, "shortest_distance_across_A": 0.03}, "definitions": {"valence_offset_eV": "The film's valence edge less the substrate's.", "conduction_offset_eV": "The film's conduction edge less the substrate's.", "work_of_separation_J_per_m2": "The energy to part the interface into two relaxed slabs, with the film still strained.", "shortest_distance_across_A": "The shortest distance between an atom of the substrate and one of the film.", "interface_dipole_eV": "How far joining raises the film's levels against the substrate's, from where a common vacuum level puts them.", "standard_errors": "Rough allowances for tied endings, a field in a slab, charge in r²SCAN's bands or a semimetal's gap on the k-mesh. They aren't statistical, and leave out the method's own error."}, "search": ["the learned potential PET-MAD, with D3's dispersion, relaxed 32 placings of 2 pairs of endings, and has a work of separation of 3.25 J/m² for this one", "HfO₂ ends, before relaxing and in one cell of its face, in O₂, O₂ at 0.6 Å, Hf₂ at 1.1 Å, Hf₂ at 1.4 Å (the cut goes through a plane of O₄, and leaves it partly filled, with O₂)", "Zr₃GeO₈ ends, before relaxing and in one cell of its face, in O₂, ZrGe at 0.9 Å, O₂ at 1.9 Å, O₂ at 2.6 Å"], "other_endings": ["in the same DFT with Zr₃GeO₈ ending in O₂, Zr₂ at 1.0 Å, O₂ at 1.9 Å, O₂ at 2.6 Å, which ranks 0.01 J/m² behind: valence offset −0.21 eV, conduction offset −0.50 eV, dipole −0.60 eV and work of separation 3.33 J/m², with a bare ionisation energy of 8.81 eV for Zr₃GeO₈ and O–Hf nearest across (its joined cell's furthest atom, of O, moved 2.20 Å; less sure, for a rearranged joined cell)", "another pair of endings ties with the first, in this ranking or in the potential's alone, so its values could have come first"], "bonding": "shortest distance across 2.11 Å (Zr–O, the film's atom first); contacts within 1.17 times their covalent radii and 0.7 Å of both atoms' shortest: Zr–O 8.0 per nm² at 2.11–2.25 Å, O–Hf 12.0 per nm² at 2.13–2.35 Å", "structure": {"cell_A": [[5.037, 0.0, 0.0], [0.0, 9.968, 0.0], [0.0, 0.0, 51.84]], "symbols": "O O O O Hf Hf Hf Hf O O O O O O O O Hf Hf Hf Hf O O O O O O O O Hf Hf Hf Hf O O O O O O O O Hf Hf Hf Hf O O O O O O O O Hf Hf Hf Hf O O O O O O O O Hf Hf Hf Hf O O O O O O O O Hf Hf Hf Hf O O O O O O Zr Zr O O O O Zr Ge O O O O Zr Zr O O O O Zr Ge O O O O Zr Zr O O O O Zr Ge O O O O Zr Zr O O O O Zr Ge O O O O Zr Zr O O O O Zr Ge O O O O Zr Zr O O O O Zr Ge O O O O Zr Zr O O O O Zr Ge O O O O Zr Zr O O O O Zr Ge O O", "substrate_atoms": 84, "positions_from_the_learned_potential_A": [[2.62, 4.96, 6.61], [4.93, 9.94, 6.61], [2.21, 7.79, 6.87], [0.31, 2.81, 6.87], [3.79, 3.78, 7.63], [3.77, 8.76, 7.64], [1.55, 6.2, 7.81], [0.97, 1.21, 7.81], [2.9, 2.09, 8.22], [4.66, 7.07, 8.22], [2.6, 4.78, 9.11], [4.96, 9.77, 9.11], [0.09, 4.8, 8.93], [2.43, 9.78, 8.94], [0.43, 2.19, 9.57], [2.1, 7.17, 9.57], [3.87, 6.12, 10.08], [3.69, 1.14, 10.09], [1.3, 3.84, 10.47], [1.22, 8.82, 10.47], [4.45, 7.86, 10.96], [3.11, 2.87, 10.96], [0.05, 5.19, 11.51], [2.47, 0.21, 11.51], [2.57, 5.25, 11.68], [4.99, 0.27, 11.68], [1.86, 7.89, 12.26], [0.66, 2.9, 12.26], [3.81, 3.84, 12.73], [3.75, 8.82, 12.73], [1.23, 6.13, 13.09], [1.29, 1.15, 13.09], [3.18, 2.08, 13.55], [4.37, 7.07, 13.55], [2.51, 4.75, 14.15], [0.01, 9.73, 14.15], [5.02, 4.75, 14.27], [2.53, 9.73, 14.27], [0.66, 2.08, 14.87], [1.86, 7.07, 14.87], [3.75, 6.13, 15.33], [3.81, 1.15, 15.33], [1.29, 3.84, 15.7], [1.23, 8.82, 15.7], [4.37, 7.89, 16.16], [3.18, 2.9, 16.16], [0.01, 5.22, 16.76], [2.51, 0.23, 16.76], [2.53, 5.22, 16.88], [5.02, 0.23, 16.88], [1.86, 7.89, 17.48], [0.66, 2.9, 17.48], [3.81, 3.84, 17.94], [3.75, 8.82, 17.94], [1.23, 6.13, 18.31], [1.29, 1.15, 18.31], [3.18, 2.08, 18.77], [4.37, 7.07, 18.77], [2.53, 4.75, 19.38], [5.03, 9.72, 19.34], [0.0, 4.74, 19.46], [2.52, 9.74, 19.52], [0.64, 2.11, 20.06], [1.84, 7.04, 20.1], [3.78, 6.1, 20.56], [3.81, 1.15, 20.56], [1.31, 3.84, 20.92], [1.18, 8.82, 20.9], [4.26, 7.85, 21.47], [3.15, 2.85, 21.42], [0.14, 5.28, 21.92], [2.51, 0.21, 22.06], [2.65, 5.15, 22.19], [5.03, 0.24, 21.99], [1.61, 7.95, 22.68], [0.6, 2.86, 22.64], [3.86, 3.75, 23.24], [3.61, 8.77, 23.19], [1.42, 6.13, 23.56], [1.22, 1.12, 23.51], [3.03, 2.11, 24.15], [3.25, 7.05, 24.26], [4.96, 4.98, 24.44], [4.8, 9.94, 24.42], [0.1, 4.9, 45.23], [2.79, 2.24, 45.23], [3.96, 3.57, 44.26], [1.44, 6.06, 44.28], [2.45, 4.57, 43.38], [0.44, 2.57, 43.38], [5.03, 4.99, 42.56], [2.89, 2.16, 42.56], [1.44, 3.57, 41.67], [3.96, 6.06, 41.65], [0.0, 2.15, 40.73], [2.88, 4.99, 40.73], [2.43, 2.6, 39.99], [0.45, 4.55, 39.99], [1.44, 6.07, 39.04], [3.96, 3.57, 39.04], [4.94, 2.05, 38.09], [2.97, 5.09, 38.08], [2.51, 2.51, 37.36], [0.36, 4.63, 37.36], [3.96, 6.06, 36.42], [1.44, 3.57, 36.42], [2.51, 4.63, 35.48], [0.37, 2.51, 35.48], [4.95, 5.09, 34.75], [2.97, 2.06, 34.75], [3.96, 3.57, 33.8], [1.44, 6.06, 33.8], [2.43, 4.54, 32.85], [0.45, 2.6, 32.85], [5.03, 5.01, 32.13], [2.88, 2.13, 32.13], [1.44, 3.57, 31.18], [3.96, 6.06, 31.19], [5.02, 2.16, 30.26], [2.89, 5.0, 30.24], [2.42, 2.61, 29.5], [0.45, 4.56, 29.54], [1.46, 6.04, 28.59], [3.96, 3.58, 28.57], [4.94, 2.05, 27.65], [3.0, 5.13, 27.59], [2.58, 2.6, 26.84], [0.42, 4.63, 26.94], [4.04, 6.11, 25.98], [1.45, 3.61, 25.93], [2.46, 4.67, 24.9], [0.48, 2.34, 25.15], [0.1, 9.88, 45.23], [2.79, 7.23, 45.23], [3.96, 8.56, 44.26], [1.44, 1.08, 44.28], [2.45, 9.56, 43.38], [0.44, 7.55, 43.38], [5.03, 0.01, 42.56], [2.89, 7.14, 42.56], [1.44, 8.56, 41.67], [3.96, 1.08, 41.65], [0.0, 7.14, 40.73], [2.88, 0.01, 40.73], [2.43, 7.58, 39.99], [0.45, 9.53, 39.99], [1.44, 1.08, 39.04], [3.96, 8.56, 39.04], [4.94, 7.03, 38.09], [2.97, 0.1, 38.08], [2.51, 7.5, 37.36], [0.36, 9.61, 37.36], [3.96, 1.08, 36.42], [1.44, 8.56, 36.42], [2.51, 9.62, 35.48], [0.37, 7.5, 35.48], [4.95, 0.11, 34.75], [2.97, 7.04, 34.75], [3.96, 8.56, 33.8], [1.44, 1.08, 33.8], [2.43, 9.52, 32.85], [0.45, 7.58, 32.85], [5.03, 0.02, 32.13], [2.88, 7.12, 32.13], [1.44, 8.56, 31.18], [3.96, 1.08, 31.19], [5.02, 7.14, 30.25], [2.9, 0.02, 30.23], [2.42, 7.59, 29.51], [0.46, 9.55, 29.53], [1.42, 1.08, 28.58], [3.95, 8.57, 28.57], [5.01, 7.06, 27.65], [2.95, 0.13, 27.58], [2.65, 7.61, 26.88], [0.37, 9.62, 26.92], [3.93, 1.11, 25.95], [1.47, 8.59, 26.0], [2.35, 9.7, 24.9], [0.62, 7.32, 25.14]], "relaxed_positions_A": [[2.62, 4.96, 6.61], [4.93, 9.94, 6.61], [2.21, 7.79, 6.87], [0.31, 2.81, 6.87], [3.79, 3.78, 7.63], [3.77, 8.76, 7.64], [1.55, 6.2, 7.81], [0.97, 1.21, 7.81], [2.9, 2.09, 8.22], [4.66, 7.07, 8.22], [2.6, 4.78, 9.11], [4.96, 9.77, 9.11], [0.09, 4.8, 8.93], [2.43, 9.78, 8.94], [0.43, 2.19, 9.57], [2.1, 7.17, 9.57], [3.87, 6.12, 10.08], [3.69, 1.14, 10.09], [1.3, 3.84, 10.47], [1.22, 8.82, 10.47], [4.45, 7.86, 10.96], [3.11, 2.87, 10.96], [0.05, 5.19, 11.51], [2.47, 0.21, 11.51], [2.57, 5.25, 11.68], [4.99, 0.27, 11.68], [1.86, 7.89, 12.26], [0.66, 2.9, 12.26], [3.81, 3.84, 12.73], [3.75, 8.82, 12.73], [1.23, 6.13, 13.09], [1.29, 1.15, 13.09], [3.18, 2.08, 13.55], [4.37, 7.07, 13.55], [2.51, 4.75, 14.15], [0.01, 9.73, 14.15], [5.02, 4.75, 14.27], [2.53, 9.73, 14.27], [0.66, 2.08, 14.87], [1.86, 7.07, 14.87], [3.75, 6.13, 15.33], [3.81, 1.15, 15.33], [1.29, 3.84, 15.7], [1.23, 8.82, 15.7], [4.37, 7.89, 16.16], [3.18, 2.9, 16.16], [0.01, 5.22, 16.76], [2.51, 0.23, 16.76], [2.53, 5.22, 16.88], [5.02, 0.23, 16.88], [1.86, 7.89, 17.48], [0.66, 2.9, 17.48], [3.81, 3.84, 17.94], [3.75, 8.82, 17.94], [1.23, 6.13, 18.31], [1.29, 1.15, 18.31], [3.18, 2.08, 18.77], [4.37, 7.07, 18.77], [2.53, 4.75, 19.39], [5.04, 9.72, 19.35], [0.0, 4.73, 19.47], [2.52, 9.74, 19.52], [0.65, 2.1, 20.06], [1.83, 7.04, 20.11], [3.79, 6.1, 20.56], [3.81, 1.15, 20.56], [1.31, 3.84, 20.91], [1.19, 8.82, 20.89], [4.25, 7.86, 21.46], [3.16, 2.86, 21.42], [0.14, 5.28, 21.92], [2.51, 0.21, 22.06], [2.65, 5.15, 22.19], [5.03, 0.24, 21.99], [1.6, 7.97, 22.69], [0.61, 2.86, 22.64], [3.86, 3.75, 23.24], [3.62, 8.78, 23.18], [1.41, 6.14, 23.55], [1.22, 1.13, 23.5], [3.04, 2.11, 24.14], [3.26, 7.05, 24.25], [4.98, 4.96, 24.45], [4.81, 9.92, 24.42], [0.09, 4.91, 45.23], [2.78, 2.26, 45.23], [3.96, 3.59, 44.26], [1.44, 6.08, 44.28], [2.45, 4.59, 43.37], [0.43, 2.58, 43.38], [5.03, 5.0, 42.55], [2.88, 2.17, 42.55], [1.44, 3.59, 41.66], [3.96, 6.08, 41.64], [0.0, 2.17, 40.73], [2.87, 5.01, 40.73], [2.42, 2.61, 39.98], [0.45, 4.56, 39.98], [1.44, 6.08, 39.03], [3.95, 3.59, 39.03], [4.94, 2.06, 38.08], [2.96, 5.1, 38.08], [2.51, 2.53, 37.35], [0.36, 4.64, 37.36], [3.96, 6.08, 36.41], [1.44, 3.59, 36.41], [2.51, 4.65, 35.48], [0.36, 2.53, 35.48], [4.94, 5.11, 34.75], [2.97, 2.07, 34.75], [3.96, 3.59, 33.8], [1.44, 6.08, 33.8], [2.42, 4.56, 32.85], [0.44, 2.61, 32.84], [5.03, 5.02, 32.12], [2.88, 2.15, 32.12], [1.44, 3.59, 31.18], [3.95, 6.08, 31.18], [5.02, 2.17, 30.26], [2.89, 5.01, 30.24], [2.42, 2.62, 29.49], [0.44, 4.58, 29.54], [1.46, 6.05, 28.58], [3.96, 3.59, 28.56], [4.93, 2.06, 27.65], [3.0, 5.13, 27.59], [2.57, 2.61, 26.84], [0.42, 4.63, 26.94], [4.04, 6.11, 25.96], [1.44, 3.61, 25.91], [2.46, 4.68, 24.88], [0.48, 2.34, 25.14], [0.09, 9.9, 45.23], [2.78, 7.24, 45.23], [3.96, 8.57, 44.26], [1.44, 1.09, 44.28], [2.45, 9.57, 43.37], [0.43, 7.57, 43.38], [5.03, 0.02, 42.55], [2.88, 7.16, 42.55], [1.44, 8.57, 41.66], [3.96, 1.09, 41.64], [0.0, 7.15, 40.73], [2.87, 0.02, 40.73], [2.42, 7.6, 39.98], [0.45, 9.54, 39.98], [1.44, 1.1, 39.03], [3.95, 8.57, 39.03], [4.94, 7.05, 38.08], [2.96, 0.12, 38.08], [2.51, 7.51, 37.35], [0.36, 9.62, 37.36], [3.96, 1.09, 36.41], [1.44, 8.57, 36.41], [2.51, 9.63, 35.48], [0.36, 7.51, 35.48], [4.94, 0.12, 34.75], [2.97, 7.05, 34.75], [3.96, 8.57, 33.8], [1.44, 1.1, 33.8], [2.42, 9.54, 32.85], [0.44, 7.59, 32.84], [5.03, 0.04, 32.12], [2.88, 7.13, 32.12], [1.44, 8.57, 31.18], [3.95, 1.09, 31.18], [5.01, 7.16, 30.26], [2.89, 0.03, 30.23], [2.42, 7.59, 29.51], [0.45, 9.56, 29.53], [1.42, 1.09, 28.57], [3.96, 8.57, 28.56], [5.01, 7.07, 27.65], [2.95, 0.14, 27.58], [2.64, 7.61, 26.87], [0.37, 9.62, 26.93], [3.93, 1.12, 25.95], [1.46, 8.6, 25.99], [2.35, 9.71, 24.9], [0.62, 7.31, 25.14]], "largest_force_eV_per_A": 0.017}, "notes_on_the_results": {"warnings": ["HfO₂'s bare levels, and so the dipole, are those of its partly filled plane, and may be far from a real surface's. So may the line-up, where the crystals hardly bond.", "The joined cell has rearranged, moving an atom of O in HfO₂ by 2.6 Å, and another search could end elsewhere."]}, "run_times": ["structure search with the learned potential PET-MAD and D3 (180 atoms): 619 s on 16 vCPUs (Intel Xeon).", "r²SCAN+rVV10 potentials and edges of a bulk crystal in our DFT code, 2 runs (12 to 24 atoms): 9 to 12 s each on 16 vCPUs (Intel Xeon).", "HSE06 band edges of a bulk crystal in our DFT code (24 atoms): 25 s on 60 vCPUs (AMD EPYC).", "HSE06 band edges of a bulk crystal in our DFT code (12 atoms): 13 s on 16 vCPUs (AMD EPYC).", "r²SCAN+rVV10 relaxation of a slab in our DFT code, 5 runs (84 to 180 atoms): 61 to 545 s each on 16 vCPUs (AMD EPYC).", "r²SCAN+rVV10 single point of a slab in our DFT code, 5 runs (84 to 180 atoms): 30 to 165 s each on 16 vCPUs (AMD EPYC)."]}